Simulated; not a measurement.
{"formula": "Sc2Ni2Rh4P", "space_group": "I4/mmm", "property": "plasma frequency and Fermi velocity", "method": {"name": "r²SCAN", "program": "The DFT code and BoltzTraP2 26.3.1", "known_error": "In our tests on 28 metals, its plasma frequencies missed the measured ones by 13% in the median and were mostly too high, most of all in the magnets Fe and FeSn, at 1.7 and 2.6 times the measured."}, "notes": ["BoltzTraP2 interpolated the bands from 936 irreducible k-points. The sums over the Fermi surface are at 300 K, without spin–orbit coupling. The plasma frequency is Drude's, unscreened. All electrons are taken to have one mean free path λ, which isn't calculated. Correlations that make electrons heavier are left out.", "These are the figures of the magnetic order that is given, and can change much with that order."], "caution": "The crystal's structure or ground state is in some doubt; see the notes after the results.", "structure": {"cell": {"a": 5.805, "c": 7.696}, "sites": [["Sc", "4d", 0, 0.5, 0.25], ["Ni", "4e", 0, 0, 0.2717], ["Rh", "8h", 0.2664, 0.2664, 0], ["P", "2a", 0, 0, 0]], "relaxed_in": "r²SCAN", "starting_structure": "a guess, made by putting other elements into another crystal's structure, and relaxing or resizing it with learned potentials"}, "values": {"plasma_frequency_eV": 2.87, "rms_fermi_velocity_1e5_m_per_s": 2.63, "resistivity_times_mean_free_path_1e-16_ohm_m2": 17.5, "lowest_plasma_frequency_eV": 2.45, "highest_plasma_frequency_eV": 3.06, "resistivity_times_mean_free_path_along_best_axis_1e-16_ohm_m2": 15.9, "resistivity_times_mean_free_path_along_worst_axis_1e-16_ohm_m2": 21.8, "spin_polarisation_of_current_percent": -13}, "ground_state": {"method": "r²SCAN", "program": "dft", "energy_above_hull_meV_per_atom": 0, "magnetic_order": "ferromagnetic", "kind_of_order_is_decided_in_this_method": false}, "notes_on_the_results": {"notes": ["The plasma frequency is 3.06 eV in the ab plane and 2.45 along c, with a root mean square of 2.87.", "The resistivity times λ is 15.9 × 10⁻¹⁶ Ω m² in the ab plane and 21.8 along c, with a harmonic mean of 17.5.", "The mean plasma frequency is 1.89 eV for the majority spin and 2.16 eV for the minority spin, which add in squares. In these sums the two spins have 0.13 and 0.52 states per eV and atom, with root-mean-square velocities of 3.86 and 2.22 × 10⁵ m/s. With one relaxation time, the current's spin polarisation is 13%, in favour of the minority spin.", "The remaining notes are on the crystal's structure and ground state.", "The magnetic order is undecided, since the lowest states are too close to rank with confidence. DFT often gives a metal weak moments that the real one lacks, so this one's may not be real."]}, "run_times": {"this_property": ["r²SCAN single point with band energies, 8 runs (9 atoms, 9×9×9 k-mesh, spin-polarised): from 15 s (bands at 59 k-points) to 40 s (bands at 468 k-points) on 16 vCPUs, summing to 3.3 min.", "BoltzTraP2, band interpolation and Boltzmann transport, 4 runs (9 atoms, 24 bands): from 7 s (59 irreducible k-points) to 14 s (936 irreducible k-points) on 4 vCPUs (AMD EPYC), summing to 35 s.", "Together these used 55 vCPU-minutes."]}}